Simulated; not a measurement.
{"material": "amorphous Ge₉Sb₉Te₅₀.₈Se₃₁.₂", "family": "chalcogenide glasses", "design": {"Ge": 9, "As": 0, "Sb": 9, "Si": 0, "Ga": 0, "chalcogens": {"Te": 62, "Se": 38}}, "nominal_atomic_percent": {"Ge": 9, "Sb": 9, "Te": 50.84, "Se": 31.16}, "method": "One small cell of this glass, which a learned potential quenched from the melt. r²SCAN-D3 in the DFT code relaxed the atoms without spin, in a cell whose volume the potential had set, and HSE06 was run on the result. A gap lies between a cell's highest filled and lowest empty levels at Γ. The gap without tail states leaves about four orbitals per hundred atoms out of each band. The formation energy is from the elements' crystals, with no correction. The quench is many orders of magnitude faster than any real melt's, and the glass has no hydrogen or pores, so a deposited film may be denser or lighter. This composition may crystallise or unmix when it is really melted. In tests r²SCAN-D3 lowered the potential's resting cells by 20 to 75 meV/atom, so the potential's structures are approximate.", "check_against_measurements": "None of these values has been checked against measurements.", "atoms_in_the_cell": {"Ge": 7, "Sb": 8, "Se": 25, "Te": 41}, "shows_crystalline_order": false, "formation_energy_ev_per_atom": -0.009, "r2scan_gap_ev": 0.536, "r2scan_gap_without_tail_states_ev": 1.081, "hse06_gap_ev": 0.828, "hse06_gap_without_tail_states_ev": 1.442, "relaxation": {"converged": true, "steps": 25, "energy_change_ev": -3.443, "largest_force_left_ev_per_angstrom": 0.048}, "structure_from_the_learned_potential": {"cubic_cell_side_angstrom": 14.052, "positions_angstrom": {"Ge": [[9.097, 7.86, 5.26], [9.073, 12.316, 2.136], [5.377, 1.695, 10.999], [5.444, 8.496, 7.315], [6.067, 3.563, 0.096], [7.246, 0.152, 13.747], [6.399, 6.208, 5.1]], "Sb": [[1.371, 1.603, 3.96], [1.683, 12.466, 13.427], [0.604, 11.808, 8.772], [0.513, 3.57, 8.588], [6.783, 10.464, 4.464], [7.742, 10.41, 13.213], [10.189, 0.623, 9.46], [9.17, 11.199, 8.852]], "Se": [[8.621, 10.033, 1.768], [7.433, 4.225, 9.463], [0.489, 13.129, 3.362], [13.327, 1.888, 11.938], [4.306, 3.087, 12.597], [9.455, 13.348, 0.025], [7.99, 4.659, 13.254], [5.785, 12.39, 13.948], [7.87, 7.015, 3.398], [9.633, 8.471, 12.41], [5.428, 3.077, 9.04], [13.157, 12.958, 13.506], [0.4, 5.511, 5.274], [2.039, 10.099, 7.419], [2.678, 6.392, 10.333], [11.226, 6.822, 5.32], [7.593, 1.109, 11.597], [6.943, 1.774, 1.405], [7.583, 7.099, 7.112], [10.516, 12.404, 10.711], [5.829, 10.812, 6.921], [9.227, 10.204, 5.392], [1.876, 0.041, 11.388], [12.168, 0.432, 7.698], [1.635, 2.109, 1.353]], "Te": [[11.766, 4.055, 8.382], [4.168, 13.463, 10.472], [4.827, 4.956, 1.916], [12.331, 10.594, 13.998], [4.112, 0.715, 4.067], [4.173, 0.285, 6.867], [2.187, 7.958, 1.856], [11.456, 2.192, 1.279], [12.316, 11.96, 7.151], [3.497, 0.432, 0.959], [0.864, 9.729, 5.174], [11.573, 5.796, 10.51], [2.004, 9.928, 11.978], [5.798, 8.352, 13.59], [13.74, 5.984, 2.331], [4.339, 9.804, 1.43], [12.231, 2.92, 4.935], [8.588, 3.245, 6.507], [11.284, 12.757, 3.42], [1.476, 0.495, 7.088], [7.175, 13.169, 3.728], [8.134, 13.669, 7.843], [11.215, 4.553, 2.786], [6.262, 3.604, 5.06], [10.377, 7.204, 0.423], [2.548, 4.278, 4.806], [12.444, 10.311, 2.678], [4.116, 7.467, 5.313], [1.393, 6.205, 8.081], [12.986, 6.658, 13.754], [4.561, 8.196, 9.781], [3.0, 5.967, 0.103], [12.287, 8.447, 7.04], [10.573, 8.108, 9.2], [0.791, 3.896, 11.37], [6.82, 10.575, 10.31], [6.843, 5.965, 11.362], [11.184, 3.053, 12.737], [9.891, 1.428, 4.771], [2.46, 11.615, 3.825], [13.723, 9.736, 10.583]]}}, "structure_relaxed_by_dft": {"cubic_cell_side_angstrom": 14.052, "positions_angstrom": {"Ge": [[9.333, 7.898, 5.054], [9.093, 12.521, 2.163], [5.309, 1.713, 11.053], [5.721, 8.544, 6.908], [5.905, 3.527, 0.169], [7.341, 0.217, 13.697], [6.707, 6.003, 4.843]], "Sb": [[1.119, 1.391, 4.265], [1.621, 12.48, 13.312], [0.112, 11.933, 9.013], [0.468, 4.161, 8.394], [6.886, 10.223, 3.918], [7.983, 10.409, 13.181], [10.018, 0.658, 9.097], [8.968, 11.234, 8.462]], "Se": [[8.968, 10.216, 1.631], [7.234, 4.355, 9.585], [0.12, 12.43, 3.353], [13.275, 1.976, 11.829], [4.146, 2.988, 12.704], [9.604, 13.724, 0.151], [7.733, 4.782, 13.417], [6.082, 12.3, 13.643], [8.254, 6.862, 3.198], [9.536, 7.669, 12.996], [5.42, 2.903, 8.985], [13.195, 13.023, 13.73], [0.473, 5.132, 5.658], [2.016, 10.384, 8.101], [2.492, 6.817, 10.83], [11.463, 7.011, 5.449], [7.574, 1.286, 11.6], [6.611, 1.636, 1.41], [7.829, 7.03, 6.807], [10.144, 12.478, 10.435], [5.767, 10.798, 6.29], [9.298, 10.212, 5.133], [1.712, 0.15, 11.345], [12.048, 0.324, 7.427], [1.544, 1.838, 1.66]], "Te": [[11.686, 4.371, 8.478], [4.06, 13.455, 10.697], [4.599, 4.709, 2.113], [12.67, 10.529, 14.017], [4.09, 0.877, 4.771], [3.967, 0.07, 7.504], [2.288, 8.388, 1.919], [10.67, 2.778, 0.936], [12.098, 11.764, 7.08], [3.06, 13.882, 1.255], [1.522, 9.491, 5.766], [10.862, 5.89, 10.677], [1.853, 9.21, 11.666], [5.811, 8.622, 13.611], [0.28, 5.426, 1.566], [4.367, 10.218, 1.418], [12.759, 3.349, 4.836], [9.0, 3.063, 6.141], [11.074, 13.088, 3.776], [1.177, 0.416, 7.664], [6.91, 13.009, 3.494], [8.043, 13.668, 7.392], [11.584, 5.044, 2.44], [6.465, 3.427, 5.146], [11.282, 7.602, 0.725], [2.731, 3.422, 5.306], [12.555, 10.497, 2.867], [4.407, 7.193, 5.101], [1.668, 6.695, 8.416], [13.254, 5.986, 13.058], [5.258, 8.532, 9.471], [3.077, 6.296, 0.355], [12.262, 8.435, 7.508], [10.203, 8.268, 9.319], [0.729, 4.08, 11.492], [6.576, 10.861, 10.104], [6.624, 5.995, 11.448], [10.934, 2.829, 12.22], [10.151, 1.747, 3.954], [2.4, 11.435, 3.974], [13.296, 9.439, 10.91]]}}, "run_times": ["a learned potential's quench at 0.5 K/ps in LAMMPS, 4 melts to a run, 4 runs (398 to 401 atoms): 5,996 to 6,109 s each on 4 vCPUs (AMD EPYC).", "a learned potential's quench of 6 small cells in LAMMPS (81 atoms): 215 s on 4 vCPUs (AMD EPYC).", "r²SCAN-D3 relaxation, 6 runs (78 to 81 atoms): 276 to 1,101 s each on 16 vCPUs (AMD EPYC).", "r²SCAN-D3 single point, 6 runs (78 to 81 atoms): 10 to 29 s each on 16 vCPUs (AMD EPYC, Intel Xeon).", "HSE06 single point, 6 runs (78 to 81 atoms): 33 to 75 s each on 16 vCPUs (AMD EPYC, Intel Xeon)."]}